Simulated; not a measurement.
{"title": "Ca dissolved in ordered Ta₄N₃", "series": ["Ca in conducting nitrides, on a metal's site", "Guests in ordered Ta₄N₃, on the Ta site"], "method": "Plane-wave PAW DFT in our DFT code, in a neutral periodic cell of the ideal crystal, of fixed size, at 0 K, with no zero-point energy or spin–orbit coupling. The learned potential PET-MAD-S 1.6 proposed starting structures, and gives none of the values. r²SCAN relaxed them with quicker settings: a 2×2×2 k-mesh, a smearing of 0.2 eV, coarser grids, larger cores for a host's late metals, and plane waves that fade out around 390 eV. r²SCAN's energies are single points at those structures, on a 6×6×6 mesh (interpolated from a coarser one) with that cutoff at 510 eV and a search for lower electronic and magnetic states, and are extrapolated from a smearing of 0.1 eV to none. PBEsol, RPBE and optB86b-vdW gave single points on the coarse mesh, with spin only where r²SCAN has moments and with those structures stretched to each one's own lattice, and take r²SCAN's correction for the mesh. Tantalum has 13 valence electrons.", "definitions": "A solution energy is that of putting one guest atom in the crystal, and is positive where that costs energy. The guest comes from face-centred cubic Ca. A removed host atom joins its own pure element (body-centred cubic Ta; N₂ gas), so energies for different sites aren't for one equilibrium. A relaxation volume is by how much the defect would swell the crystal at a fixed shape (which the bulk modulus also assumes), from the cell's pressure. The strain energy is roughly what that swelling would take off the solution energy, and hasn't been taken off.", "known_errors": "These solution energies haven't been checked against measurements. In tests, a final mesh 1.6 times as dense moved 9 solution energies by 0.03 eV on average (0.9% of their size, and 0.06 eV at most). Cells of twice the size moved 15 solution energies by 0.05 eV on average (1.4% of their size, and 0.19 eV at most). VASP in our DFT code's place moved 9 solution energies by 0.01 eV on average (0.3% of their size, and 0.03 eV at most).", "host": {"name": "ordered Ta₄N₃", "structure": "Nb₄N₃ type, which is rock salt with ordered vacancies on a quarter of the nitrogen sites", "space_group": "I4/mmm (139)", "r²SCAN lattice constants, Å": [4.381, 4.381, 8.578], "r²SCAN bulk modulus, GPa": 324, "supercell": "112 sites, at least 12.26 Å from their images", "formation energy, eV per atom": {"r²SCAN": -1.06, "PBEsol": -1.1, "RPBE": -0.75, "optB86b-vdW": -1.09}, "r²SCAN mean Bader charges, e": {"Ta": 1.41, "N": -1.89}}, "sites": {"on the Ta site": {"solution energy, eV": {"against pure Ta": {"r²SCAN": -0.19, "PBEsol": 0.1, "RPBE": 0.03, "optB86b-vdW": -0.16}}, "agreement": "r²SCAN, PBEsol, RPBE and optB86b-vdW put it from -0.19 to 0.10 eV, a spread of 153% of r²SCAN's value, and differ on its sign.", "in r²SCAN": {"guest's nearest atoms' distances, Å": {"N": [2.27, 2.27, 2.27, 2.27, 2.35]}, "guest's Bader charge, e": 1.28, "guest's Bader volume, Å³": 9.8, "guest's moment, μB": 0.0, "relaxation volume, Å³": 4.6, "those distances in the perfect crystal, Å": {"N": [2.2, 2.2, 2.2, 2.2, 2.3]}, "guest's distance from the site, Å": 0.04, "largest move of a host atom, Å": 0.1, "strain energy of the fixed cell, eV": 0.02, "atoms around the guest (x y z from it, Å)": "N 2.27 0.00 0.10; N -2.27 0.00 0.10; N 0.00 2.27 0.10; N 0.00 -2.27 0.10; N 0.00 0.00 2.35; Ta 0.00 2.28 -2.06; Ta 2.28 0.00 -2.06; Ta -2.28 0.00 -2.06; Ta 0.00 -2.28 -2.06; Ta -2.19 -2.19 0.26; Ta 2.19 2.19 0.26; Ta 2.19 -2.19 0.26; Ta -2.19 2.19 0.26; Ta 0.00 2.19 2.25; Ta 0.00 -2.19 2.25; Ta 2.19 0.00 2.25; Ta -2.19 0.00 2.25", "each Wyckoff site's energy over the lowest, with the quicker settings, eV": [["4c", 1.76], ["4e", 0.0]]}}}, "notes_on_the_results": {"doubts": ["In r²SCAN this ideal crystal would gain by forming vacancies at any chemical potentials, so a real one probably differs from it, and nothing is given for an equilibrium."]}, "run_times": ["r²SCAN relaxation of the perfect supercell, in our DFT code (112 atoms): 73 s on 16 vCPUs (AMD EPYC).", "r²SCAN single points at the full cutoff, on the fine mesh with a search for lower electronic states, and on the coarse mesh, in our DFT code (112 atoms): 1,028 s on 16 vCPUs (AMD EPYC).", "single points in PBEsol, RPBE, optB86b-vdW, in our DFT code (112 atoms): 108 s on 8 vCPUs (AMD EPYC).", "relaxations of a reference crystal or molecule in each functional, in our DFT code, 8 runs (1 to 7 atoms): 5 to 128 s each on 8 vCPUs (AMD EPYC).", "a search for single sites' forms with the learned potential PET-MAD-S 1.6, which only proposes structures (112 atoms): 199 s on 4 vCPUs (Intel Xeon).", "r²SCAN relaxations of one site, in our DFT code (112 atoms): 304 s on 8 vCPUs (AMD EPYC 9755).", "r²SCAN single points at the full cutoff, on the fine mesh with a search for lower electronic states, and on the coarse mesh, in our DFT code (112 atoms): 44 s on one H100.", "single points in PBEsol, RPBE, optB86b-vdW, in our DFT code (112 atoms): 12 s on one H100."]}